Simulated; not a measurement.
{"series": "Adsorption of CO2 on bare oxides", "what_changes": "the oxide", "about": "These values are gathered from the members' own records, and the series may have further members that aren't given here. A pair of members is compared in the methods that have both. The methods disagree on it if two put it in opposite orders, each by more than any stated margin, and it's otherwise too close to tell if one is within that margin. Signs are counted likewise. A percentage is null where the mean size is within the margin. Agreement between methods doesn't show that they're right.", "quantities": [{"quantity": "adsorption energy, in eV", "methods_and_checks": ["Plane-wave PAW DFT, with one adsorbate in a periodic slab's cell. A learned potential proposed the poses, r²SCAN+rVV10 relaxed the best, and the other functionals took its lowest structure, which they relaxed again on metals and left as it was elsewhere, so another form may be lower in them. Each value is for the lowest structure found in which the adsorbate stays whole, counted from the clean slab and the free adsorbate, and is negative for binding. A member that reacted in every start, or in effect in its lowest structure, is missing. Reactions weren't searched for and no barrier was calculated, so a member with no remark on a lower product may be only metastable too. Members can also differ in their cell, as each one's coverage shows, and unlike surfaces in their slab's thickness and in how fully they're ended."], "members": [{"member": "bare MgO(100)", "note": "0.7 per nm²; C bonded to the surface's O at 1.43 Å", "r²SCAN+rVV10": -0.8, "rev-vdW-DF2": -0.55, "RPBE-D3": -0.31, "HSE06-D3": -0.87, "ωB97M-V": -0.75}, {"member": "bare α-Al₂O₃(0001)", "note": "0.7 per nm²; C bonded to the surface's O at 1.39 Å", "r²SCAN+rVV10": -1.56, "rev-vdW-DF2": -1.38, "RPBE-D3": -1.06, "HSE06-D3": -1.47, "ωB97M-V": -1.54}, {"member": "bare α-quartz SiO₂(0001), closed by siloxane bridges", "note": "0.7 per nm²; no bond to the surface; its class is unchecked against measurements", "r²SCAN+rVV10": -0.22, "rev-vdW-DF2": -0.17, "RPBE-D3": -0.19, "HSE06-D3": -0.22, "ωB97M-V": -0.22}, {"member": "bare Cu₂O(111)", "note": "0.8 per nm²; O bonded to the surface's Cu at 2.12 Å; counted from a metastable form of the clean slab; its own record has a doubt", "r²SCAN+rVV10": -0.38, "rev-vdW-DF2": -0.25, "RPBE-D3": -0.15, "HSE06-D3": -0.36, "ωB97M-V": -0.44}, {"member": "bare wurtzite ZnO(10-10)", "note": "0.7 per nm²; C bonded to the surface's O at 1.37 Å", "r²SCAN+rVV10": -1.28, "rev-vdW-DF2": -1.03, "RPBE-D3": -0.8, "HSE06-D3": -1.3, "ωB97M-V": -1.38}, {"member": "bare β-Ga₂O₃(010)", "note": "0.7 per nm²; C bonded to the surface's O at 1.35 Å; counted from a metastable form of the clean slab", "r²SCAN+rVV10": -1.7, "rev-vdW-DF2": -1.26, "RPBE-D3": -0.83, "HSE06-D3": -1.67, "ωB97M-V": -1.71}, {"member": "bare bixbyite Y₂O₃(111)", "note": "0.5 per nm²; O bonded to the surface's Y at 2.36 Å", "r²SCAN+rVV10": -1.71, "rev-vdW-DF2": -1.44, "RPBE-D3": -1.06, "HSE06-D3": -1.8, "ωB97M-V": -1.75}, {"member": "bare monoclinic ZrO₂(-111)", "note": "0.8 per nm²; O bonded to the surface's Zr at 2.22 Å", "r²SCAN+rVV10": -1.39, "rev-vdW-DF2": -1.07, "RPBE-D3": -0.51, "HSE06-D3": -1.4, "ωB97M-V": -1.47}, {"member": "bare bixbyite In₂O₃(111)", "note": "0.6 per nm²; C bonded to the surface's O at 1.43 Å", "r²SCAN+rVV10": -0.82, "rev-vdW-DF2": -0.5, "RPBE-D3": -0.2, "HSE06-D3": -0.92, "ωB97M-V": -0.9}, {"member": "bare rutile SnO₂(110)", "note": "0.8 per nm²; O bonded to the surface's Sn at 2.06 Å", "r²SCAN+rVV10": -0.8, "rev-vdW-DF2": -0.52, "RPBE-D3": -0.22, "HSE06-D3": -0.8, "ωB97M-V": -0.83}, {"member": "bare hexagonal La₂O₃(0001)", "note": "0.8 per nm²; O bonded to the surface's La at 2.59 Å, with 1 La–O bond of the slab opened", "r²SCAN+rVV10": -1.43, "rev-vdW-DF2": -1.09, "RPBE-D3": -0.56, "HSE06-D3": -1.51, "ωB97M-V": -1.44}, {"member": "bare monoclinic HfO₂(-111)", "note": "0.8 per nm²; O bonded to the surface's Hf at 2.20 Å", "r²SCAN+rVV10": -1.44, "rev-vdW-DF2": -1.08, "RPBE-D3": -0.54, "HSE06-D3": -1.42, "ωB97M-V": -1.52}], "agreement": {"margin": 0.05, "all methods": {"on_each_member's_sign": {"agree": 12, "disagree": 0}, "on_each_pair's_order": {"agree": 47, "disagree": 7, "too_close_to_tell": 12}}, "rev-vdW-DF2 against r²SCAN+rVV10": {"on_each_member's_sign": {"agree": 12, "disagree": 0}, "on_each_pair's_order": {"agree": 56, "disagree": 1, "too_close_to_tell": 9}, "mean_difference": 0.266, "mean_absolute_difference_as_percent_of_the_mean_size": 23.6, "mean_absolute_difference_in_changes_between_members_as_percent_of_their_mean_size": 20.8}, "RPBE-D3 against r²SCAN+rVV10": {"on_each_member's_sign": {"agree": 12, "disagree": 0}, "on_each_pair's_order": {"agree": 49, "disagree": 4, "too_close_to_tell": 13}, "mean_difference": 0.592, "mean_absolute_difference_as_percent_of_the_mean_size": 52.5, "mean_absolute_difference_in_changes_between_members_as_percent_of_their_mean_size": 53.0}, "HSE06-D3 against r²SCAN+rVV10": {"on_each_member's_sign": {"agree": 12, "disagree": 0}, "on_each_pair's_order": {"agree": 57, "disagree": 0, "too_close_to_tell": 9}, "mean_difference": -0.0175, "mean_absolute_difference_as_percent_of_the_mean_size": 3.9, "mean_absolute_difference_in_changes_between_members_as_percent_of_their_mean_size": 11.3}, "ωB97M-V against r²SCAN+rVV10": {"on_each_member's_sign": {"agree": 12, "disagree": 0}, "on_each_pair's_order": {"agree": 58, "disagree": 0, "too_close_to_tell": 8}, "mean_difference": -0.035, "mean_absolute_difference_as_percent_of_the_mean_size": 4.1, "mean_absolute_difference_in_changes_between_members_as_percent_of_their_mean_size": 9.3}}}]}